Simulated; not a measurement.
{"what": "One Ar atom of 25 eV hits amorphous SiO₂ with 1.4 free OH per nm², along the normal, as an ion from a plasma would", "aimed_at": "point 2 of an evenly scattered sequence", "series": "Other records change one of the energy, the projectile, the angle, the aim and the surface.", "method": "Born–Oppenheimer dynamics on r²SCAN forces from plane-wave PAW DFT in VASP, at a cutoff of 400 eV, with the PAW files O_GW_new, Si_GW, H_GW and Ar_GW, the Γ point, Gaussian smearing of 0.08 eV and no dipole correction. Our script moved the atoms by velocity Verlet, with a varying time step. The slab was relaxed in r²SCAN, to forces of 0.12 eV/Å, and starts at rest, with no thermal or zero-point motion. The Ar arrives as a neutral atom with 25 eV far from the surface, and stands for an ion that has been neutralised on its way in. The atoms at the slab's back are on weak springs, with friction and a mass of at least 16 daltons, so that they take up the shock as a deep solid would. Atoms over 6.8 Å to the side of the first contact have a weaker friction, which takes up what would have spread sideways, unless the projectile has touched them or they're off their sites. Spin-polarised states are tried as atoms come loose. They're also tried every 70 steps while a bond is broken. If a trial's state is lower, and the atom or group that gains the moment is loose, that gets the difference back as motion, having been pulled back by too high a state. Otherwise the difference is lost. Whatever comes clear of the slab is taken out of the cell, and its energy is corrected for the rest of its way by calculating it and the slab apart. The run ends 60 fs after the last atom had 1 eV or was on its way out, or at a limit of time or steps. It goes on for up to 510 fs after the hardest collision while a halogen, or a projectile heavier than He, is driven in and most of the energy is potential, since it may then rebound. If a bond has changed, an atom other than H is over 2 Å from its place, or the slab has gained or lost an atom, it's then relaxed with its back held, which is a sudden quench.", "surface": "The slab was cut from a glass that the learned potential PET-MAD-S 1.6 quenched from the melt, and that r²SCAN+rVV10 relaxed to zero stress. Its lower part is held, and the cut bonds there are capped with H or OH. That potential chose which silanols to condense, and annealed the top, and r²SCAN+rVV10 then chose among several forms. This is one patch of 1.5 nm² of one glass, whose sites differ from each other and from other patches'. It has strained small rings, and hollows about 5 Å deep. Its two silanols are a vicinal pair, with no hydrogen bond. One top Si is strongly flattened, and may be unusually reactive. For this impact it was repeated sideways, to 2 times the area. The cell is Si₅₈O₁₁₆H₁₆, over 290 Å², and 10.0 Å thick. Here only 38 atoms count as its back, and the rest are free.", "known_errors": "This is one trajectory, and no yield or mean. The first collision changes smoothly with the aim and the energy, but what leaves and what damage stays can change wholly with a shift of a few tenths of an Å, as a real surface's vibrations would bring. The surface is undamaged, where one under a plasma is soon disordered. The electrons stay in their ground state, so an ion's neutralisation energy and any heating of the electrons are left out. Along the part of its path that lies no more than 1 Å outside the slab, Lindhard and Scharff's formula puts the projectile's loss to them at 2.8 eV (11% of its energy), which is only a rough guide for so slow an atom, and ignores the slab's gap, which should lessen it. The usual cells' sizes and frictions were tested with the learned potential NEP89 and a ZBL repulsion, on 780 impacts of Ar at 25 to 75 eV on 13 surfaces, against cells of about 800 to 1,500 atoms, which for the amorphous ones were wider but no deeper. The projectile's fate was the same in 97%, and the energy that it kept differed by a mean 0.4% of the impact's. Where either cell lost an atom off its top, both lost as many in about 70%. The counts of broken bonds differed by 28% of their mean. This sort of impact hasn't been checked against measurements.", "doubts": ["Some of these results are doubtful; see the notes after them."], "depths": "Depths count down from the host's top, which is the highest atom of its own elements in the slab at rest, outside any loose molecule, and are negative above that. Bonds are judged by distance.", "first_atoms_near_the_line_of_flight_in_r²SCAN": [{"atom": "O", "depth_Å": 3.6, "off_the_line_by_Å": 1.52, "bonded_to": "2 Si", "its_shortest_bond_Å": 1.64, "Bader_charge_e": -1.62}, {"atom": "O", "depth_Å": 6.3, "off_the_line_by_Å": 1.12, "bonded_to": "2 Si", "its_shortest_bond_Å": 1.62, "Bader_charge_e": -1.63}, {"atom": "Si", "depth_Å": 6.37, "off_the_line_by_Å": 1.85, "bonded_to": "4 O", "its_shortest_bond_Å": 1.61, "Bader_charge_e": 3.24}, {"atom": "Si", "depth_Å": 6.56, "off_the_line_by_Å": 1.91, "bonded_to": "4 O", "its_shortest_bond_Å": 1.62, "Bader_charge_e": 3.24}], "outcome_in_r²SCAN": "The Ar is reflected, and keeps 1.35 eV (5.4% of its energy). Nothing else leaves within 577 fs. No bond is left broken or new.", "the_trajectory_in_r²SCAN": {"fs": 577, "steps": 392, "the_projectile's_greatest_depth_Å": 5.22, "its_closest_approaches_Å": {"H": 2.74, "O": 1.9, "Si": 1.66}, "what_came_clear": [{"what": "Ar", "through": "the top", "clear_after_fs": 517, "kinetic_energy_far_away_eV": 1.35, "degrees_from_the_normal": 38, "turned_by_degrees": 142, "cost_of_the_rest_of_its_way_when_taken_out_eV": 0.02}], "greatest_kinetic_energy_of_one_of_the_slab's_atoms_eV": {"O": {"in_the_trajectory": 3.47, "from_a_head-on_collision_of_two_free_atoms": 20.42}, "Si": {"in_the_trajectory": 1.89, "from_a_head-on_collision_of_two_free_atoms": 24.24}, "H": {"in_the_trajectory": 0.19, "from_a_head-on_collision_of_two_free_atoms": 2.4, "note": "This leaves out the H atoms at the slab's back, which were given a mass of 16 daltons."}}, "where_the_energy_is_at_the_end_eV": {"the_motion_of_all_that_left": 1.35, "the_motion_of_all_that_stayed": 2.73, "potential_energy": 2.26, "taken_up_by_friction": 19.52, "lost_by_the_total's_error": -0.86}, "some_steps": {"columns": ["fs", "the projectile's depth, Å", "its kinetic energy, eV", "its nearest atom, Å", "the slab's kinetic energy, eV", "the potential energy, eV"], "rows": [[1.2, -1.02, 25.02, "O 3.35", 0.0, -0.02], [7.1, -0.37, 24.98, "O 3.01", 0.0, 0.01], [13.0, 0.28, 24.89, "O 2.78", 0.01, 0.09], [19.0, 0.92, 24.74, "O 2.71", 0.01, 0.22], [24.9, 1.57, 24.28, "O 2.53", 0.03, 0.65], [31.0, 2.22, 22.36, "O 2.07", 0.18, 2.41], [37.5, 2.86, 19.01, "O 1.91", 1.63, 4.3], [44.3, 3.49, 18.38, "O 2.21", 3.55, 3.0], [67.5, 5.15, 1.88, "Si 1.66", 8.01, 15.09], [129.0, 4.09, 1.2, "O 2.33", 9.16, 9.51], [250.5, 2.02, 1.36, "O 3.18", 6.08, 6.06], [372.0, 0.36, 1.28, "O 3.01", 4.56, 4.2], [517.5, -2.4, 1.36, "O 3.73", 3.13, 2.63], [558.0, null, null, null, 2.92, 2.27]]}}, "the_hardest_collision": {"about": "The step with the greatest force on the projectile, before anything had left. Its potential energy counts from the slab at rest and the projectile far away, and is a single point in each method on r²SCAN's structures.", "fs": 67.5, "depth_Å": 5.15, "nearest_atom": "Si", "distance_Å": 1.66, "r²SCAN_force_eV_per_Å": 28.1, "the_projectile's_kinetic_energy_eV": 1.88, "potential_energy_eV": {"r²SCAN": 15.14, "r²SCAN+rVV10": 14.92, "PBEsol": 14.29, "RPBE": 15.78}, "the_methods'_spread": "1.49 eV, which is 6% of the impact's energy", "potential_energy_in_tests_eV": {"r²SCAN with a cutoff of 600 eV": 14.98}}, "starting_structure": {"about": "36 atoms at and beneath the first contact, relaxed in r²SCAN. All places are in Cartesian Å, with x and y from the aim, and z from the host's top. The line of flight crosses x = y = 0 at z = 2.08.", "cell": [[11.864, 12.041, 0.0], [-12.232, 12.041, 0.0], [0.0, 0.0, 24.0]], "r²SCAN_gap_on_these_k-points_eV": 5.86, "atoms": ["H -3.94 2.44 0.15", "O -3.48 3.27 0.00", "O 4.27 2.22 -0.64", "O 2.66 -0.33 -0.99", "O -0.87 -4.48 -1.00", "O 1.51 -2.84 -1.08", "Si 3.96 0.72 -1.21", "O 4.28 -2.23 -1.65", "Si 2.66 -1.83 -1.71", "Si 0.24 -3.59 -1.87", "O -3.17 -4.35 -2.20", "O -0.57 -2.38 -2.62", "O -5.46 -0.41 -2.70", "Si -4.13 -3.18 -2.77", "O 3.73 1.03 -2.79", "O 0.92 -4.67 -2.87", "Si -2.41 4.27 -3.28", "O 2.31 -1.98 -3.35", "O -3.10 -2.07 -3.37", "O -1.80 2.73 -3.39", "O -1.52 0.01 -3.60", "Si -1.56 -1.63 -3.69", "Si -5.17 0.27 -4.14", "O -3.83 1.16 -4.16", "O 4.50 -1.05 -4.20", "Si -2.21 1.37 -4.22", "Si 4.16 0.54 -4.25", "Si 3.54 -2.34 -4.36", "O -1.11 -2.11 -5.18", "O 2.98 0.69 -5.32", "O -1.76 1.60 -5.77", "O 0.83 1.86 -6.02", "O 0.84 -0.74 -6.30", "Si 1.76 0.59 -6.37", "Si -0.28 -1.89 -6.56", "Si -0.59 2.34 -6.65"]}, "notes_on_the_results": {"doubts": ["The total energy rose by up to 0.86 eV (3% of the impact's energy)."]}, "run_times": ["r²SCAN relaxation in VASP, 2 runs (190 atoms): 3,736 to 6,048 s each on 32 vCPUs (Intel Xeon).", "single points of a free atom or molecule in VASP, in several spin states (r²SCAN), 2 runs (1 atoms): 32 to 34 s each on 16 vCPUs (AMD EPYC, Intel Xeon).", "a leg of a r²SCAN trajectory in VASP, 6 runs (191 atoms): 1,985 to 7,380 s each on 32 vCPUs (AMD EPYC, Intel Xeon).", "single points in VASP (r²SCAN, r²SCAN+rVV10, PBEsol, RPBE), 2 runs (190 to 191 atoms): 674 to 863 s each on 32 vCPUs (AMD EPYC).", "single points of a free atom or molecule in VASP, in several spin states (r²SCAN, r²SCAN+rVV10, PBEsol, RPBE) (1 atoms): 54 s on 16 vCPUs (AMD EPYC).", "r²SCAN single point in VASP, with Bader's charges by critic2 (190 atoms): 335 s on 32 vCPUs (AMD EPYC).", "single point in VASP (r²SCAN), 2 runs (190 to 191 atoms): 813 to 1,135 s each on 32 vCPUs (AMD EPYC, Intel Xeon)."]}